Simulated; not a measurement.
{"material": "amorphous Ge₂₃Si₁₆As₇Se₂₉.₇S₂₄.₃", "family": "chalcogenide glasses", "design": {"Ge": 23, "As": 7, "Sb": 0, "Si": 16, "Ga": 0, "chalcogens": {"Se": 55, "S": 45}}, "nominal_atomic_percent": {"Ge": 23, "Si": 16, "As": 7, "Se": 29.7, "S": 24.3}, "method": "One small cell of this glass, which a learned potential quenched from the melt. r²SCAN-D3 in the DFT code relaxed the atoms without spin, in a cell whose volume the potential had set, and HSE06 was run on the result. A gap lies between a cell's highest filled and lowest empty levels at Γ. The gap without tail states leaves about four orbitals per hundred atoms out of each band. The formation energy is from the elements' crystals, with no correction. The quench is many orders of magnitude faster than any real melt's, and the glass has no hydrogen or pores, so a deposited film may be denser or lighter. This composition may crystallise or unmix when it is really melted. In tests r²SCAN-D3 lowered the potential's resting cells by 20 to 75 meV/atom, so the potential's structures are approximate.", "check_against_measurements": "None of these values has been checked against measurements.", "atoms_in_the_cell": {"As": 6, "Ge": 19, "S": 20, "Se": 25, "Si": 13}, "shows_crystalline_order": false, "formation_energy_ev_per_atom": -0.282, "r2scan_gap_ev": 0.791, "r2scan_gap_without_tail_states_ev": 1.983, "hse06_gap_ev": 1.092, "hse06_gap_without_tail_states_ev": 2.457, "relaxation": {"converged": true, "steps": 15, "energy_change_ev": -2.081, "largest_force_left_ev_per_angstrom": 0.04}, "structure_from_the_learned_potential": {"cubic_cell_side_angstrom": 13.307, "positions_angstrom": {"As": [[12.001, 6.605, 2.508], [1.025, 5.757, 5.251], [2.021, 10.281, 5.694], [3.596, 6.188, 8.427], [7.632, 4.897, 9.239], [3.53, 2.614, 6.063]], "Ge": [[0.87, 8.721, 7.464], [5.165, 4.499, 9.238], [11.212, 3.058, 6.917], [3.973, 0.8, 9.835], [8.158, 0.087, 12.435], [7.52, 9.917, 7.935], [5.7, 3.256, 4.867], [10.856, 6.752, 0.332], [3.807, 11.294, 8.555], [9.901, 7.674, 3.411], [8.384, 1.443, 7.448], [3.114, 5.023, 6.342], [10.54, 13.104, 4.669], [10.852, 6.533, 6.439], [11.376, 8.42, 11.75], [6.649, 11.348, 12.018], [1.406, 5.57, 9.593], [11.282, 4.37, 3.401], [0.212, 3.532, 4.454]], "S": [[7.814, 7.887, 6.653], [13.227, 10.302, 8.925], [5.601, 12.411, 9.206], [12.062, 12.316, 6.126], [4.825, 3.297, 2.243], [4.852, 12.665, 12.78], [13.018, 5.62, 7.084], [1.609, 2.239, 3.207], [2.055, 2.551, 0.01], [10.403, 6.886, 8.721], [10.528, 1.326, 8.697], [3.226, 9.772, 10.133], [8.881, 7.812, 1.078], [1.966, 5.82, 11.888], [11.177, 3.225, 1.149], [3.99, 11.842, 2.818], [3.488, 9.553, 0.543], [9.624, 1.734, 5.342], [6.808, 10.527, 0.936], [5.708, 6.778, 1.565]], "Se": [[7.636, 1.841, 10.838], [4.891, 3.807, 11.541], [8.532, 5.494, 3.675], [2.501, 8.66, 3.981], [0.871, 12.116, 11.878], [2.296, 13.063, 8.313], [0.652, 8.61, 12.192], [9.898, 10.554, 8.47], [7.831, 4.477, 0.01], [0.463, 10.891, 2.145], [11.571, 0.097, 2.522], [8.206, 3.98, 7.136], [7.316, 8.506, 9.986], [8.032, 1.023, 1.359], [2.383, 5.687, 2.141], [4.231, 10.082, 6.58], [10.788, 4.066, 10.963], [9.123, 11.195, 4.828], [0.036, 2.011, 6.244], [5.016, 2.379, 7.984], [1.559, 3.112, 9.832], [11.021, 10.334, 13.23], [12.037, 8.799, 5.863], [10.71, 0.432, 12.199], [5.062, 5.805, 4.927]], "Si": [[8.293, 7.093, 8.535], [13.258, 10.57, 13.252], [2.666, 3.444, 1.849], [10.245, 1.238, 1.077], [7.731, 6.075, 1.633], [2.637, 10.248, 2.348], [9.887, 1.998, 10.644], [2.63, 3.842, 11.706], [4.574, 5.394, 2.697], [10.732, 10.66, 6.381], [1.209, 10.261, 10.587], [4.819, 11.184, 0.963], [10.096, 4.548, 13.082]]}}, "structure_relaxed_by_dft": {"cubic_cell_side_angstrom": 13.307, "positions_angstrom": {"As": [[11.997, 6.504, 2.732], [1.154, 5.655, 4.782], [2.209, 10.24, 6.36], [3.741, 6.283, 7.652], [7.525, 4.612, 8.833], [3.817, 2.359, 5.995]], "Ge": [[0.856, 8.648, 7.92], [5.072, 4.634, 8.894], [11.099, 3.157, 5.807], [3.701, 0.972, 10.131], [7.968, 0.052, 12.661], [7.483, 9.617, 8.313], [6.047, 3.062, 4.803], [10.91, 6.844, 0.548], [3.837, 11.36, 9.101], [9.898, 7.335, 3.954], [8.356, 1.178, 7.47], [3.181, 4.737, 5.86], [10.612, 12.846, 4.575], [11.142, 6.621, 6.229], [11.454, 8.466, 11.921], [6.601, 11.089, 12.578], [1.488, 6.015, 8.686], [11.414, 4.189, 3.292], [0.408, 3.406, 3.797]], "S": [[7.772, 7.838, 6.717], [13.221, 10.052, 9.479], [5.457, 12.649, 9.786], [12.08, 12.316, 6.172], [4.844, 3.538, 1.307], [4.799, 12.544, 13.122], [13.12, 5.35, 6.621], [2.035, 2.266, 2.686], [1.646, 3.219, 12.759], [10.55, 6.405, 8.389], [10.349, 1.651, 8.747], [3.298, 9.669, 10.555], [8.94, 7.919, 1.063], [1.707, 6.431, 10.939], [11.15, 3.244, 1.11], [3.708, 12.051, 3.223], [3.44, 9.566, 1.146], [9.44, 1.346, 5.207], [6.741, 10.641, 1.612], [5.803, 7.038, 1.463]], "Se": [[7.478, 1.849, 11.052], [4.638, 4.426, 11.211], [8.488, 5.265, 3.452], [2.748, 8.747, 4.566], [0.977, 12.076, 12.34], [2.101, 12.885, 8.798], [0.623, 8.652, 12.755], [9.859, 10.612, 8.493], [7.796, 4.629, 13.169], [0.26, 10.606, 2.679], [11.69, 0.165, 2.491], [7.825, 3.656, 6.63], [7.833, 7.977, 10.222], [8.028, 1.112, 1.597], [2.453, 5.887, 1.839], [4.456, 10.171, 7.147], [10.756, 4.113, 11.041], [9.467, 10.76, 4.62], [13.249, 1.95, 5.581], [4.85, 2.305, 8.144], [1.346, 3.567, 9.237], [10.96, 10.458, 0.116], [12.369, 8.836, 6.116], [10.526, 0.47, 12.275], [5.153, 5.477, 4.517]], "Si": [[8.422, 6.789, 8.412], [13.176, 10.613, 0.425], [2.689, 3.67, 1.256], [10.195, 1.275, 1.181], [7.788, 6.213, 1.508], [2.519, 10.301, 2.889], [9.692, 2.123, 10.686], [2.347, 4.407, 11.089], [4.653, 5.455, 2.235], [10.806, 10.609, 6.503], [1.314, 10.185, 11.08], [4.747, 11.282, 1.502], [10.049, 4.692, 13.125]]}}, "run_times": ["a learned potential's quench at 0.5 K/ps in LAMMPS, 4 melts to a run, 4 runs (399 to 400 atoms): 4,728 to 6,853 s each on 4 vCPUs (AMD EPYC, Intel Xeon).", "a learned potential's quench of 6 small cells in LAMMPS (82 atoms): 358 s on 4 vCPUs (AMD EPYC).", "r²SCAN-D3 relaxation, 6 runs (77 to 83 atoms): 83 to 392 s each on 16 vCPUs (AMD EPYC, Intel Xeon).", "r²SCAN-D3 single point, 6 runs (77 to 83 atoms): 11 to 19 s each on 16 vCPUs (AMD EPYC, Intel Xeon).", "HSE06 single point, 6 runs (77 to 83 atoms): 22 to 50 s each on 16 vCPUs (AMD EPYC, Intel Xeon)."]}